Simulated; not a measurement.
{"formula": "CuNiCoSe4", "space_group": "Imma", "property": "orbital make-up of the electronic states", "method": {"name": "r²SCAN, with Löwdin's projections of the states", "program": "our DFT code", "known_error": "In our tests on 61 crystals, our DFT code and VASP agreed within 0.05 eV on a centre and 1 point on a share nine times in ten, but another choice of orbitals often changes a share by 10 to 60% of itself, and typically moves a centre by 0.1 eV, or by 0.3 for an early metal's d and 0.7 for a metal's p."}, "notes": ["Our DFT code projects the states on free atoms' orbitals, made orthogonal by Löwdin's method, and our own script averages over energy, so counts and shares are approximate.", "A shell's centre is the mean energy of the middle 80% of its filled states, over all its element's atoms, and its marks are the means around their 10% and 90% points. Its count includes its share of the bonds, so a formally empty shell has one too.", "Energies are from the Fermi level, and states are counted down to −12 eV, or −17 for Se 4p. A shell may have gaps between its marks, so its centre is a mean and needn't be a level. Weight in a distant band can pull a mark far out, and the centre too.", "Densities of states are of both spins, and are converged to about 5%, except beside narrow peaks and in dips. Those at the Fermi level are averaged over about 0.1 eV, so beside a steep edge they take in its tail.", "The rest of the states lies in shells that aren't named, such as most elements' outer s, or in no orbital, as between the atoms. Most metals' empty p shells aren't projected on, so their neighbours' counts and shares take in part of that weight.", "These states are calculated without spin–orbit coupling, which would split Se 4p.", "The remaining notes are on the crystal's structure and ground state.", "Without a U, r²SCAN can turn an insulating sulfide or selenide with moments into a metal, as r²SCAN did GaV₄S₈ in our tests, though most such metals had no gap in HSE06 either."], "caution": "The crystal's structure or ground state is in some doubt; see the notes after the results.", "values": {"filled_shells": {"Cu 3d": {"electrons_per_atom": 9.6, "centre_eV": -2.81, "lower_mark_eV": -4.3, "upper_mark_eV": -1.6}, "Ni 3d": {"electrons_per_atom": 8.6, "centre_eV": -2.78, "lower_mark_eV": -4.5, "upper_mark_eV": -1.6}, "Co 3d": {"electrons_per_atom": 7.7, "centre_eV": -1.95, "lower_mark_eV": -4.1, "upper_mark_eV": -0.9}, "Se 4p": {"electrons_per_atom": 4.5, "centre_eV": -3.88, "lower_mark_eV": -6.2, "upper_mark_eV": -1.1}}, "states_at_the_fermi_level_per_eV_per_atom": 0.36, "mean_states_per_eV_per_atom_in_ranges_from_the_fermi_level": {"−1.5 to 0 eV": 0.71, "−0.3 to 0 eV": 0.38, "0 to 0.3 eV": 0.38, "0 to 1.5 eV": 0.53}, "shares_at_the_fermi_level_percent": {"Se 4p": 61, "Ni 3d": 15, "Cu 3d": 9, "Co 3d": 9, "the rest": 5}, "states_at_the_fermi_level_per_eV_per_atom_of_its_element": {"Cu 3d": 0.23, "Ni 3d": 0.39, "Co 3d": 0.23, "Se 4p": 0.38}}, "structure": {"cell": {"a": 7.039, "b": 7.138, "c": 9.982}, "sites": [["Cu", "4e", 0, 0.25, 0.6275], ["Ni", "4a", 0, 0, 0], ["Co", "4c", 0.25, 0.25, 0.25], ["Se", "8h", 0, 0.0265, 0.2401], ["Se", "8i", 0.2283, 0.25, 0.013]], "relaxed_in": "r²SCAN", "starting_structure": "a guess, made by putting other elements into another crystal's structure, and relaxing or resizing it with learned potentials"}, "ground_state": {"method": "r²SCAN", "program": "our DFT code", "energy_above_hull_meV_per_atom": 0, "magnetic_order": "ferromagnetic"}, "notes_on_the_results": {"notes": ["Within 1.5 eV of the Fermi level the density of states, per eV and atom and averaged over about 0.1 eV, is highest (1.52) at −1.40 eV. Within 1.5 eV of the Fermi level it is lowest (0.33) at −0.70 eV.", "The remaining notes are on the crystal's structure and ground state.", "DFT often gives a metal weak moments that the real one lacks, so this one's may not be real."]}, "run_times": {"this_property": ["Our DFT code, r²SCAN single point with density of states (14 atoms, 6×6×6 k-mesh, 12×12×12 k-mesh for the density of states, spin-polarised): 1.9 min on 16 vCPUs (AMD EPYC)."]}}